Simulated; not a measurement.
{"property": "nucleation of a metal on a surface: a small cluster, flat against heaped", "metal": "Mo", "atoms": 5, "substrate": "bare β-Si₃N₄(0001)", "series": ["Mo clusters on bare β-Si₃N₄(0001), by the number of atoms", "Clusters of 5 atoms on bare β-Si₃N₄(0001), by the metal", "Clusters of 5 Mo atoms, by the substrate"], "slab": "The slab was cut from the bulk crystal, with five atomic planes. Its lowest layers are held at the bulk's places, and their cut bonds are capped with H. Its top was annealed with the learned potential PET-MAD-S 1.6, and r²SCAN+rVV10 then chose among several forms. Its cell has 123 atoms. This is the cleaved face, whose threefold Si and twofold N atoms have states in the gap. The crystal's own narrow channels run straight through the slab, to its held back. So a structure in which the slab's atoms have moved far can count some of that gain as binding.", "method": "Plane-wave PAW DFT, with a dipole correction, a 2×2 k-mesh and 0.03 eV of Gaussian smearing, from which the energies are extrapolated to none. r²SCAN+rVV10 (cutoff 510 eV) chose the structures. PBEsol (510 eV) and rev-vdW-DF2 (510 eV) relaxed those again wherever they give a value, with no wider search. All are on r²SCAN+rVV10's lattice. In the DFT code each final energy had a search for lower electronic states with collinear spins, which doesn't try every magnetic order. There is no spin–orbit, zero-point or thermal term, and no vibrations were calculated. The free atom is in each method's lowest state, which needn't be the real atom's.", "search": "The learned potentials PET-MAD-S v1.6.0 and PET-OMat-S v1.0.0 (with D3) and a third one relaxed 490 random, grown and altered starts, and any that split or came within 4.3 Å of its periodic image was dropped. r²SCAN+rVV10 at 450 eV on a 1×1 k-mesh shifted off Γ began to relax 22 of their low structures, and went on with 4, of which 2 had the full settings. A potential also chose some of the relaxations' steps, but every structure here ends on DFT's own forces (at most 0.06 eV/Å, or 0.08 in the other relaxed methods).", "definitions": "A cluster is heaped if an atom sits on top of others, or stands over 1.2 Å above one and clearly further from the slab, so an upright one counts. Any other is called flat, and can be tilted, puckered or even three-dimensional. Either may be a saddle. One under which a bond of the slab has parted counts apart, as reacted. Reactions, alloying and defects weren't searched for. But for their difference, the energies are of the lower of flat and heaped, and a positive binding is a gain.", "known_errors": "This method missed our own marks against measurements. In r²SCAN+rVV10, dimers' binding on metals had a median error of 47% (0.09 eV; always guessing the measured median gives 34%), too strong in 6 of 14, with the right sign in 10 of 11 changes over 0.1 eV. Lone atoms' binding, nearly all on metals, had a median error of 26% (0.53 eV; always guessing the measured median gives 15%), too strong in 21 of 26, with the right sign in 48 of 62 changes over 0.1 eV. Whether the flat cluster of six is the lower gave the observed wetting in 50 of 59 pairs, and wrongly said 'wets' in 9 and 'does not wet' in 0, while guessing that metals alone are wetted gets 50. No nitride, silica or passivated face was among these. A search of twice the effort from another seed, on 25 random pairs of this sort, ended over 0.1 eV lower for 8 of 129 structures and as much higher for 1 (by at most 1.2 eV, or 11% of that one's binding against free atoms). It found 6 forms that the first hadn't, and missed 3. With a denser mesh (and a metal one layer thicker) or a wider sheet, the binding per atom of 12 clusters of four against free atoms moved by at most 0.09 eV (2%). Heaped less flat moved by at most 0.11 eV (10% of its mean size), but for one case whose new search missed the lowest heap, by 2.0 eV.", "doubts": ["Some of these results are doubtful; see the notes after them."], "note": "Its flat form's atoms differ in height by 1.0 Å, so that form isn't a level layer.", "energies_eV": {"heaped less flat, for the whole cluster (positive if flat is lower)": {"r²SCAN+rVV10": 0.79, "PBEsol": -0.64, "rev-vdW-DF2": -0.52}, "binding per atom, against lone adatoms": {"r²SCAN+rVV10": -0.18, "PBEsol": -0.04, "rev-vdW-DF2": -0.03}, "binding of the last atom, against a lone adatom": {"r²SCAN+rVV10": -0.46, "PBEsol": -0.9, "rev-vdW-DF2": -0.73}, "energy per atom over the bulk metal": {"r²SCAN+rVV10": 1.06, "PBEsol": 1.14, "rev-vdW-DF2": 1.1}, "binding per atom, against free atoms": {"r²SCAN+rVV10": 4.93, "PBEsol": 5.98, "rev-vdW-DF2": 5.66}, "binding against two clusters, of 3 and 2 atoms": {"r²SCAN+rVV10": -1.16, "PBEsol": -1.79, "rev-vdW-DF2": -1.71}}, "agreement_on_the_sign": {"heaped less flat, for the whole cluster (positive if flat is lower)": "the methods disagree", "binding per atom, against lone adatoms": "too close to tell, as a value is within 0.04 eV of zero"}, "structures_in_r²SCAN+rVV10": {"surface_cell_ang": [[13.16, 0.0], [-6.58, 11.4]], "flat": {"shape": "planar", "raised_atoms": 0, "distances_between_neighbours_ang": [2.32, 2.32, 2.35, 3.26, 3.27], "each_atom's_nearest_in_the_slab_ang": ["N 2.00", "N 2.16, N 2.17, N 2.44", "N 2.10", "N 2.02", "N 2.11, N 2.26, N 2.28"], "heights_over_the_clean_slab's_highest_atom_but_H_ang": [1.31, 0.57, 1.35, 1.34, 0.38], "largest_move_of_a_slab_atom_but_H_ang": 0.49, "bader_charge_e": 3.7, "atoms'_Hirshfeld_moments_muB": [-0.2, 3.2, -0.3, -0.1, 2.8], "moment_of_the_cell_muB": 6.0, "highest_filled_and_lowest_empty_level_on_the_mesh_from_the_vacuum_eV": [-4.5, -3.73], "binding_within_the_cluster_lifted_off_and_frozen_eV": 5.2, "binding_of_that_frozen_cluster_to_the_slab_eV": 19.45, "distance_to_its_periodic_image_ang": 6.3, "atoms_from_its_middle_ang": ["Mo -3.04 -0.11 0.32", "Mo 2.17 -0.22 -0.42", "Mo -0.87 0.70 0.36", "Mo -2.69 2.19 0.35", "Mo 4.42 -2.57 -0.61"], "nearest_slab_atoms_ang": ["N -4.17 -0.45 -1.30", "N -2.39 3.33 -1.27", "N 0.17 -0.13 -1.26", "N 4.13 -0.58 -1.27", "N 6.22 -3.78 -1.25", "N 2.79 -4.02 -1.25", "N 2.25 0.92 -2.58", "Si 5.94 -0.68 -1.13", "Si 1.79 -2.63 -1.22", "Si -4.76 1.17 -1.11", "Si -0.71 2.99 -1.09", "Si -1.05 -1.44 -1.08", "Si 3.27 -0.50 -2.79", "N 2.16 -1.81 -2.78", "Si 0.51 0.75 -2.71", "N 6.40 -1.41 -2.69", "Si 5.76 -5.34 -1.53", "Si -3.69 -1.33 -2.66", "Si 7.01 -3.03 -2.63", "Si -3.38 3.39 -2.66"]}, "heaped": {"shape": "three-dimensional", "raised_atoms": 4, "distances_between_neighbours_ang": [2.36, 2.36, 2.37, 2.63, 2.64, 2.64, 2.77, 2.77, 2.78], "each_atom's_nearest_in_the_slab_ang": ["N 2.16, Si 2.45", "Si 4.20", "N 2.16, Si 2.46", "N 2.29, N 2.29, N 2.29, N 2.43, N 2.43, N 2.43", "N 2.16, Si 2.46"], "heights_over_the_clean_slab's_highest_atom_but_H_ang": [1.45, 3.27, 1.46, -0.86, 1.46], "largest_move_of_a_slab_atom_but_H_ang": 0.53, "bader_charge_e": 2.51, "atoms'_Hirshfeld_moments_muB": [-0.2, 0.0, 0.5, 0.1, -0.4], "moment_of_the_cell_muB": 0.0, "highest_filled_and_lowest_empty_level_on_the_mesh_from_the_vacuum_eV": [-4.37, -3.42], "binding_within_the_cluster_lifted_off_and_frozen_eV": 9.06, "binding_of_that_frozen_cluster_to_the_slab_eV": 14.79, "distance_to_its_periodic_image_ang": 10.8, "atoms_from_its_middle_ang": ["Mo 1.52 0.16 0.10", "Mo 0.00 0.00 1.91", "Mo -0.62 -1.39 0.10", "Mo 0.00 0.00 -2.22", "Mo -0.89 1.23 0.10"], "nearest_slab_atoms_ang": ["N 2.01 -0.95 -1.68", "N -1.83 -1.27 -1.68", "N -0.19 2.22 -1.68", "N 1.87 1.31 -3.05", "N 0.20 -2.28 -3.05", "N -2.07 0.96 -3.05", "Si 1.51 2.11 -1.40", "Si -2.58 0.25 -1.39", "Si 1.06 -2.37 -1.40", "Si 2.72 -0.22 -3.05", "Si -1.55 -2.25 -3.05", "Si -1.17 2.47 -3.05", "N 2.20 -1.02 -4.52", "N -1.98 -1.40 -4.52", "N -0.22 2.41 -4.52"]}}, "lone_adatom": {"binding_against_the_free_atom_eV": {"r²SCAN+rVV10": 5.11, "PBEsol": 6.02, "rev-vdW-DF2": 5.69}, "in_r²SCAN+rVV10": {"each_atom's_nearest_in_the_slab_ang": ["N 1.96, N 2.23"], "heights_over_the_clean_slab's_highest_atom_but_H_ang": [0.39], "largest_move_of_a_slab_atom_but_H_ang": 0.45, "bader_charge_e": 1.24, "atoms'_Hirshfeld_moments_muB": [2.1], "moment_of_the_cell_muB": 2.0, "highest_filled_and_lowest_empty_level_on_the_mesh_from_the_vacuum_eV": [-5.47, -4.18]}}, "free_atom's_unpaired_electrons": {"r²SCAN+rVV10": 6.0, "PBEsol": 6.0, "rev-vdW-DF2": 6.0, "HSE06+D3(BJ)": 6.0}, "bulk_metal_cohesive_energy_eV": {"r²SCAN+rVV10": 5.99, "PBEsol": 7.12, "rev-vdW-DF2": 6.76}, "clean_slab_in_r²SCAN+rVV10": {"band_edges_from_the_vacuum_on_a_3x3_mesh_through_Gamma_eV": [-6.19, -3.34]}, "other_runs": "Those of the lone adatom, the clean slab and the other references are in this pair's record of two atoms, and each smaller cluster's in its own.", "notes_on_the_results": {"doubts": ["An atom of the heaped cluster of 4 lies 0.9 Å below the slab's highest atom but H, and so in the surface or a hollow of it.", "An atom of the heaped cluster lies 0.9 Å below the slab's highest atom but H, and so in the surface or a hollow of it.", "The lowest cluster of 2 lies at another depth than this size's, by over 1.5 Å. So a binding that counts from such a one includes a change of place, and can be large and of either sign.", "The lone adatom is only metastable. A separate search found one that stretches or opens a bond of the surface, and is more strongly bound by 0.27 eV in PBEsol (4% of its binding), 0.21 eV in rev-vdW-DF2 (4% of its binding) and 0.10 eV in r²SCAN+rVV10 (2% of its binding)."]}, "run_times": ["relaxations with a learned potential, and not DFT, 5 runs (128 atoms): 2 to 23 s each on one shared H100.", "search for a cluster's structures on the learned potential PET-MAD-S v1.6.0 (128 atoms): 1,602 s on 8 vCPUs (AMD EPYC).", "search for a cluster's structures on the learned potential PET-OMat-S v1.0.0 (128 atoms): 953 s on 8 vCPUs (AMD EPYC).", "r²SCAN+rVV10 points of a first look at a cluster, in the DFT code, 10 runs (128 atoms): 212 to 1,144 s each on 8 vCPUs (AMD EPYC, Intel Xeon).", "r²SCAN+rVV10 points of a first look at a cluster (first steps chosen on PET-MAD-S v1.6.0, corrected to them), in the DFT code, 6 runs (128 atoms): 450 to 798 s each on 8 vCPUs (AMD EPYC, Intel Xeon).", "r²SCAN+rVV10 points of a first look at a cluster (first steps chosen on PET-OMat-S v1.0.0, corrected to them), in the DFT code, 6 runs (128 atoms): 300 to 891 s each on 8 vCPUs (AMD EPYC, Intel Xeon).", "r²SCAN+rVV10 points that relax a cluster, in the DFT code, 2 runs (128 atoms): 254 to 745 s each on 8 vCPUs (AMD EPYC, Intel Xeon).", "r²SCAN+rVV10 points that relax a cluster (first steps chosen on PET-MAD-S v1.6.0, corrected to them), in the DFT code (128 atoms): 318 s on 8 vCPUs (AMD EPYC).", "r²SCAN+rVV10 points that relax a cluster (first steps chosen on PET-OMat-S v1.0.0, corrected to them), in the DFT code (128 atoms): 625 s on 8 vCPUs (Intel Xeon).", "r²SCAN+rVV10 points that relax a cluster, with the search for lower states, in the DFT code, 2 runs (128 atoms): 533 to 576 s each on 16 vCPUs (AMD EPYC).", "PBEsol points that relax a cluster, with the search for lower states, in the DFT code, 2 runs (128 atoms): 236 to 511 s each on 16 vCPUs (AMD EPYC, Intel Xeon).", "rev-vdW-DF2 points that relax a cluster, with the search for lower states, in the DFT code, 2 runs (128 atoms): 237 to 412 s each on 16 vCPUs (AMD EPYC).", "r²SCAN+rVV10 single points of a cluster lifted off its slab, with the search for lower states, in the DFT code, 2 runs (5 atoms): 505 to 843 s each on 8 vCPUs (Intel Xeon)."]}